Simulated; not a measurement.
{"material": "F-43m BAs(110) on R-3c AlF₃(01-12)", "family": "junctions of semiconductors and insulators", "design": {"substrate": "AlF3", "film": "BAs", "fit": 1}, "method": "One abrupt interface between two stoichiometric slabs in vacuum, at 0 K, with the film strained to the substrate. Each crystal was relaxed beforehand in r²SCAN+rVV10 in VASP. The learned potential PET-MAD ranked its faces and endings, and with D3 chose the arrangement, and but for a ferromagnet set the film's thinning and inner displacements and each slab's far face, which DFT holds as they are. r²SCAN+rVV10 in our DFT code (PAW, 480 eV, dipole correction) relaxed up to 6 Å on each side of the interface, and the same atoms of each slab alone, for up to three pairs of endings. The values are those of the pair with the highest work of separation less what its two cuts cost in the potential. Band edges are those of the unstrained bulk crystals in HSE06, plus any spin–orbit shift from r²SCAN in VASP, lined up by the atoms' potentials in each slab's middle, and followed to the interface along any field there.", "check_against_measurements": {"summary": "The valence offsets were compared with published measurements on 103 pairs, whatever face was measured, and the conduction offsets on 40, many of them derived from measured gaps. They were 0.91 and 0.93 eV off (root mean square). Half of the valence offsets were within 0.38 eV, but 19 missed by over 1 eV, and the worst by 3.9 eV. Sorted afterwards, those with a face that is said to be made neutral by a partly filled plane, or with a warning of a field, did no better than predicting no change, and those with a gap of over 6 eV were about 1.2 eV off. The work and the dipole are unchecked. About a fifth of the library was added after this comparison: most of its magnets, ordered alloys and semimetals, every crystal of over 24 atoms, and those with Pr, Nd or a noble gas.", "properties": {"valence offset": {"bar": "missed, with a mean error in a change of 0.92 eV, against a bar of 0.35 and 1.76 for predicting no change", "least_change_taken_as_resolved": "0.95 eV"}, "conduction offset": {"bar": "missed, with a mean error in a change of 0.70 eV, against a bar of 0.35 and 1.42 for predicting no change", "least_change_taken_as_resolved": "0.95 eV"}}}, "known_limit": "An outer plane is only partly filled on AlF₃(01-12) (which keeps F of a plane of F₂). Such a face's bare levels may be far from a real surface's, and so may the line-up where the crystals hardly bond. The comparison with measurements didn't count these among its partly filled polar planes. Our DFT code often warns that a k-mesh, which is shifted off Γ, lacks the crystal's symmetry. For 107 bulk crystals with that warning, the HSE06 gaps were within 0.1 eV of VASP's. Its effect on the slabs is untested.", "warnings": ["Nothing tests whether the two crystals would react, or whether this interface could be grown. Other faces, endings or oxygen contents can give very different values."], "substrate": {"formula": "AlF3", "space_group": "R-3c", "lattice_lengths_A": [4.795, 4.795, 12.48], "face": "(01-12)", "cells_in_the_ending": 1, "outer_planes_before_relaxing": "F, F₂ at 1.4 Å, Al₂ at 1.7 Å, F₂ at 2.1 Å", "hse06_gap_eV": 10.75, "spin_orbit_coupling_included": false, "bare_ionisation_energy_eV": 13.54, "bare_electron_affinity_eV": 2.8}, "film": {"formula": "BAs", "space_group": "F-43m", "lattice_lengths_A": [4.78, 4.78, 4.78], "face": "(110)", "cells_in_the_ending": 1, "outer_planes_before_relaxing": "BAs, BAs at 1.7 Å", "hse06_gap_eV": 1.75, "spin_orbit_coupling_included": true, "bare_ionisation_energy_eV": 5.41, "bare_electron_affinity_eV": 3.66}, "fit": "3 cells of BAs(110) on 2 of AlF₃(01-12), with [001] along [2-1-10], in 47.9 Å² and 180 atoms; the film is strained by +0.3% and −1.5% in the plane and +0.2% along its normal", "values": {"valence_offset_eV": 7.47, "conduction_offset_eV": -1.52, "work_of_separation_J_per_m2": 0.69, "shortest_distance_across_A": 1.52, "interface_dipole_eV": -0.66, "alignment": "straddling (type I), with the lower conduction edge in BAs and the higher valence edge in BAs"}, "standard_errors": {}, "definitions": {"valence_offset_eV": "The film's valence edge less the substrate's.", "conduction_offset_eV": "The film's conduction edge less the substrate's.", "work_of_separation_J_per_m2": "The energy to part the interface into two relaxed slabs, with the film still strained.", "shortest_distance_across_A": "The shortest distance between an atom of the substrate and one of the film.", "interface_dipole_eV": "How far joining raises the film's levels against the substrate's, from where a common vacuum level puts them."}, "search": ["the learned potential PET-MAD, with D3's dispersion, relaxed 32 placings, and has a work of separation of 0.84 J/m² for this one", "AlF₃ ends, before relaxing and in one cell of its face, in F, F₂ at 1.4 Å, Al₂ at 1.7 Å, F₂ at 2.1 Å", "BAs ends, before relaxing and in one cell of its face, in BAs, BAs at 1.7 Å"], "other_endings": [], "bonding": "shortest distance across 1.52 Å (B–F, the film's atom first); contacts within 1.17 times their covalent radii and 0.7 Å of both atoms' shortest: B–F 4.2 per nm² at 1.52–1.55 Å, As–Al 2.1 per nm² at 2.70 Å", "structure": {"cell_A": [[4.795, 0.0, 0.0], [0.0, 9.994, 0.0], [0.0, 0.0, 57.6]], "symbols": "F F F Al Al F F F F F F Al Al F F F F F F Al Al F F F F F F Al Al F F F F F F Al Al F F F F F F Al Al F F F F F F Al Al F F F F F F Al Al F F F F F F Al Al F F F F F F Al Al F F F F F F Al Al F F F F F F Al Al F F F B As B As B As B As B As B As B As B As B As B As B As B As B As B As B As B As B As B As B As B As B As B As B As B As B As B As B As B As B As B As B As B As B As B As B As B As B As B As B As B As B As B As", "substrate_atoms": 96, "positions_from_the_learned_potential_A": [[4.31, 1.12, 6.7], [1.52, 2.05, 8.08], [1.11, 4.5, 8.02], [0.03, 0.99, 8.28], [2.39, 3.46, 8.63], [3.43, 4.88, 8.74], [3.85, 2.48, 8.79], [1.85, 3.39, 10.27], [0.47, 0.88, 10.13], [3.83, 4.3, 11.57], [3.35, 1.81, 11.57], [2.4, 3.29, 11.97], [0.01, 0.79, 11.89], [0.96, 2.27, 12.29], [1.44, 4.77, 12.29], [4.31, 0.69, 13.67], [2.88, 3.19, 13.67], [1.44, 1.61, 15.05], [0.96, 4.11, 15.05], [4.8, 0.59, 15.4], [2.4, 3.09, 15.4], [3.35, 4.57, 15.74], [3.84, 2.07, 15.74], [1.91, 2.99, 17.12], [0.48, 0.49, 17.12], [3.84, 3.91, 18.5], [3.35, 1.41, 18.5], [2.4, 2.89, 18.85], [4.8, 0.4, 18.85], [0.96, 1.88, 19.2], [1.44, 4.38, 19.2], [4.31, 0.3, 20.58], [2.88, 2.8, 20.58], [1.44, 1.21, 22.02], [0.94, 3.7, 22.0], [4.78, 0.2, 22.3], [2.4, 2.7, 22.3], [3.33, 4.2, 22.66], [3.84, 1.7, 22.67], [2.0, 2.69, 24.09], [0.38, 0.09, 24.05], [3.8, 3.56, 25.78], [3.29, 1.01, 25.52], [2.34, 2.5, 25.84], [4.79, 0.04, 25.82], [0.81, 1.61, 25.99], [1.45, 4.04, 26.24], [2.47, 1.95, 27.61], [4.31, 6.12, 6.7], [1.52, 7.04, 8.08], [1.11, 9.5, 8.02], [0.03, 5.98, 8.28], [2.39, 8.46, 8.63], [3.43, 9.88, 8.74], [3.85, 7.48, 8.79], [1.85, 8.39, 10.27], [0.47, 5.88, 10.13], [3.83, 9.3, 11.57], [3.35, 6.81, 11.57], [2.4, 8.29, 11.97], [0.01, 5.79, 11.89], [0.96, 7.27, 12.29], [1.44, 9.77, 12.29], [4.31, 5.69, 13.67], [2.88, 8.19, 13.67], [1.44, 6.61, 15.05], [0.96, 9.11, 15.05], [4.8, 5.59, 15.4], [2.4, 8.09, 15.4], [3.35, 9.57, 15.74], [3.84, 7.07, 15.74], [1.91, 7.99, 17.12], [0.48, 5.49, 17.12], [3.84, 8.91, 18.5], [3.35, 6.41, 18.5], [2.4, 7.89, 18.85], [4.8, 5.39, 18.85], [0.96, 6.87, 19.2], [1.44, 9.37, 19.2], [4.31, 5.29, 20.58], [2.88, 7.79, 20.58], [1.45, 6.19, 22.01], [0.94, 8.69, 22.0], [4.78, 5.19, 22.29], [2.41, 7.69, 22.29], [3.33, 9.19, 22.66], [3.86, 6.69, 22.67], [2.01, 7.57, 24.06], [0.39, 5.04, 24.09], [3.88, 8.5, 25.59], [3.36, 6.04, 25.75], [2.38, 7.58, 25.79], [0.04, 5.04, 25.82], [0.97, 6.53, 26.02], [1.49, 9.11, 25.99], [2.46, 7.76, 27.61], [1.12, 6.49, 50.37], [2.13, 4.83, 50.9], [3.24, 4.83, 49.07], [4.42, 6.49, 49.05], [0.85, 6.49, 47.35], [2.05, 4.83, 47.37], [3.24, 4.83, 45.68], [4.44, 6.49, 45.68], [0.84, 6.49, 43.98], [2.05, 4.83, 43.98], [3.24, 4.83, 42.29], [4.44, 6.49, 42.29], [0.84, 6.49, 40.6], [2.05, 4.83, 40.6], [3.24, 4.83, 38.91], [4.44, 6.49, 38.9], [0.84, 6.49, 37.21], [2.05, 4.83, 37.21], [3.24, 4.83, 35.52], [4.44, 6.49, 35.52], [0.84, 6.49, 33.83], [2.05, 4.83, 33.83], [3.26, 4.83, 32.17], [4.45, 6.51, 32.15], [0.87, 6.5, 30.48], [2.03, 4.82, 30.51], [3.51, 4.81, 29.2], [4.55, 6.44, 28.77], [1.12, 9.82, 50.37], [2.13, 8.16, 50.9], [3.24, 8.16, 49.07], [4.42, 9.82, 49.05], [0.85, 9.82, 47.35], [2.05, 8.16, 47.37], [3.24, 8.16, 45.68], [4.44, 9.82, 45.68], [0.84, 9.82, 43.98], [2.05, 8.16, 43.98], [3.24, 8.16, 42.29], [4.44, 9.82, 42.29], [0.84, 9.82, 40.6], [2.05, 8.16, 40.6], [3.24, 8.16, 38.91], [4.44, 9.82, 38.9], [0.84, 9.82, 37.21], [2.05, 8.16, 37.21], [3.24, 8.16, 35.52], [4.44, 9.82, 35.52], [0.84, 9.82, 33.83], [2.05, 8.16, 33.83], [3.23, 8.17, 32.13], [4.45, 9.82, 32.09], [0.82, 9.83, 30.31], [2.05, 8.17, 30.43], [3.32, 8.08, 28.82], [4.4, 9.85, 28.55], [1.12, 3.16, 50.37], [2.13, 1.49, 50.9], [3.24, 1.49, 49.07], [4.42, 3.16, 49.05], [0.85, 3.16, 47.35], [2.05, 1.5, 47.37], [3.24, 1.5, 45.68], [4.44, 3.16, 45.68], [0.84, 3.16, 43.98], [2.05, 1.5, 43.98], [3.24, 1.5, 42.29], [4.44, 3.16, 42.29], [0.84, 3.16, 40.6], [2.05, 1.5, 40.6], [3.24, 1.5, 38.91], [4.44, 3.16, 38.9], [0.84, 3.16, 37.21], [2.05, 1.5, 37.21], [3.24, 1.5, 35.52], [4.44, 3.16, 35.52], [0.84, 3.16, 33.83], [2.05, 1.5, 33.83], [3.23, 1.48, 32.13], [4.45, 3.15, 32.16], [0.87, 3.15, 30.52], [2.04, 1.49, 30.44], [3.3, 1.6, 28.83], [4.56, 3.2, 28.81]], "relaxed_positions_A": [[4.31, 1.12, 6.7], [1.52, 2.05, 8.08], [1.11, 4.5, 8.02], [0.03, 0.99, 8.28], [2.39, 3.46, 8.63], [3.43, 4.88, 8.74], [3.85, 2.48, 8.79], [1.85, 3.39, 10.27], [0.47, 0.88, 10.13], [3.83, 4.3, 11.57], [3.35, 1.81, 11.57], [2.4, 3.29, 11.97], [0.01, 0.79, 11.89], [0.96, 2.27, 12.29], [1.44, 4.77, 12.29], [4.31, 0.69, 13.67], [2.88, 3.19, 13.67], [1.44, 1.61, 15.05], [0.96, 4.11, 15.05], [4.8, 0.59, 15.4], [2.4, 3.09, 15.4], [3.35, 4.57, 15.74], [3.84, 2.07, 15.74], [1.91, 2.99, 17.12], [0.48, 0.49, 17.12], [3.84, 3.91, 18.5], [3.35, 1.41, 18.5], [2.4, 2.89, 18.85], [4.8, 0.4, 18.85], [0.96, 1.88, 19.2], [1.44, 4.38, 19.2], [4.31, 0.3, 20.58], [2.88, 2.8, 20.58], [1.44, 1.23, 22.02], [0.94, 3.72, 22.0], [4.78, 0.22, 22.32], [2.4, 2.72, 22.33], [3.32, 4.22, 22.63], [3.84, 1.72, 22.65], [2.01, 2.71, 24.09], [0.36, 0.11, 24.05], [3.77, 3.6, 25.79], [3.28, 1.04, 25.49], [2.32, 2.52, 25.86], [4.77, 0.07, 25.86], [0.79, 1.63, 25.93], [1.43, 4.07, 26.21], [2.43, 1.94, 27.61], [4.31, 6.12, 6.7], [1.52, 7.04, 8.08], [1.11, 9.5, 8.02], [0.03, 5.98, 8.28], [2.39, 8.46, 8.63], [3.43, 9.88, 8.74], [3.85, 7.48, 8.79], [1.85, 8.39, 10.27], [0.47, 5.88, 10.13], [3.83, 9.3, 11.57], [3.35, 6.81, 11.57], [2.4, 8.29, 11.97], [0.01, 5.79, 11.89], [0.96, 7.27, 12.29], [1.44, 9.77, 12.29], [4.31, 5.69, 13.67], [2.88, 8.19, 13.67], [1.44, 6.61, 15.05], [0.96, 9.11, 15.05], [4.8, 5.59, 15.4], [2.4, 8.09, 15.4], [3.35, 9.57, 15.74], [3.84, 7.07, 15.74], [1.91, 7.99, 17.12], [0.48, 5.49, 17.12], [3.84, 8.91, 18.5], [3.35, 6.41, 18.5], [2.4, 7.89, 18.85], [4.8, 5.39, 18.85], [0.96, 6.87, 19.2], [1.44, 9.37, 19.2], [4.31, 5.29, 20.58], [2.88, 7.79, 20.58], [1.44, 6.21, 22.01], [0.94, 8.72, 21.98], [4.78, 5.2, 22.33], [2.4, 7.71, 22.3], [3.33, 9.21, 22.62], [3.86, 6.71, 22.65], [2.01, 7.61, 24.03], [0.34, 5.05, 24.1], [3.86, 8.53, 25.57], [3.33, 6.08, 25.68], [2.36, 7.61, 25.78], [0.01, 5.09, 25.87], [0.93, 6.59, 25.94], [1.48, 9.15, 25.95], [2.4, 7.72, 27.59], [1.1, 6.43, 50.35], [2.11, 4.76, 50.89], [3.23, 4.76, 49.05], [4.41, 6.43, 49.04], [0.83, 6.43, 47.33], [2.03, 4.77, 47.35], [3.22, 4.76, 45.66], [4.43, 6.43, 45.66], [0.82, 6.43, 43.97], [2.03, 4.76, 43.97], [3.22, 4.76, 42.28], [4.43, 6.43, 42.27], [0.82, 6.43, 40.58], [2.03, 4.76, 40.58], [3.22, 4.76, 38.89], [4.43, 6.43, 38.89], [0.82, 6.43, 37.2], [2.03, 4.76, 37.2], [3.22, 4.76, 35.5], [4.43, 6.43, 35.5], [0.82, 6.43, 33.81], [2.03, 4.76, 33.81], [3.26, 4.76, 32.16], [4.43, 6.44, 32.12], [0.85, 6.42, 30.45], [2.0, 4.75, 30.51], [3.48, 4.72, 29.23], [4.52, 6.33, 28.68], [1.1, 9.76, 50.35], [2.11, 8.09, 50.89], [3.23, 8.09, 49.05], [4.41, 9.76, 49.04], [0.83, 9.76, 47.33], [2.03, 8.1, 47.35], [3.22, 8.09, 45.66], [4.43, 9.76, 45.66], [0.82, 9.76, 43.97], [2.03, 8.1, 43.97], [3.22, 8.09, 42.28], [4.43, 9.76, 42.27], [0.82, 9.76, 40.58], [2.03, 8.1, 40.58], [3.22, 8.09, 38.89], [4.43, 9.76, 38.89], [0.82, 9.76, 37.2], [2.03, 8.1, 37.2], [3.22, 8.09, 35.5], [4.43, 9.76, 35.5], [0.82, 9.76, 33.81], [2.03, 8.1, 33.81], [3.21, 8.11, 32.11], [4.43, 9.75, 32.07], [0.8, 9.76, 30.31], [2.03, 8.09, 30.4], [3.31, 8.0, 28.78], [4.36, 9.79, 28.51], [1.1, 3.1, 50.35], [2.11, 1.43, 50.89], [3.23, 1.43, 49.05], [4.41, 3.1, 49.04], [0.83, 3.1, 47.33], [2.03, 1.43, 47.35], [3.22, 1.43, 45.66], [4.43, 3.1, 45.66], [0.82, 3.1, 43.97], [2.03, 1.43, 43.97], [3.22, 1.43, 42.28], [4.43, 3.1, 42.27], [0.82, 3.1, 40.58], [2.03, 1.43, 40.58], [3.22, 1.43, 38.89], [4.43, 3.1, 38.89], [0.82, 3.1, 37.2], [2.03, 1.43, 37.2], [3.22, 1.43, 35.5], [4.43, 3.1, 35.5], [0.82, 3.1, 33.81], [2.03, 1.43, 33.81], [3.22, 1.41, 32.12], [4.42, 3.08, 32.15], [0.84, 3.09, 30.52], [2.01, 1.43, 30.43], [3.28, 1.55, 28.84], [4.57, 3.13, 28.76]], "largest_force_eV_per_A": 0.127}, "run_times": ["structure search with the learned potential PET-MAD and D3 (180 atoms): 757 s on 16 vCPUs (AMD EPYC).", "r²SCAN+rVV10 potentials and edges of a bulk crystal in our DFT code, 2 runs (2 to 8 atoms): 4 to 9 s each on 16 vCPUs (AMD EPYC).", "HSE06 band edges of a bulk crystal in our DFT code, 2 runs (2 to 8 atoms): 8 to 10 s each on 16 vCPUs (Intel Xeon).", "r²SCAN+rVV10 relaxation of a slab in our DFT code, 3 runs (84 to 180 atoms): 59 to 1,158 s each on 16 vCPUs (Intel Xeon).", "r²SCAN+rVV10 single point of a slab in our DFT code, 3 runs (84 to 180 atoms): 28 to 135 s each on 16 vCPUs (AMD EPYC)."]}